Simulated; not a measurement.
{"subject": "Diffusion of O along the coincidence interface of Ru(0001) with O-terminated α-quartz SiO2(0001)", "series": ["Solutes and the host's own atoms diffusing along the coincidence interface of Ru(0001) with O-terminated α-quartz SiO2(0001), in which the moving element changes", "Diffusion of O along interfaces of Ru (hcp), in which the liner or cap changes"], "method": "Plane-wave PAW r²SCAN, at a cutoff of 540 eV, with no spin–orbit coupling, zero-point energy, tunnelling or entropy. The periodic cell has 159 sites and one defect, 9.8 Å from its images. Its size is fixed, as are the atoms at its second interface, 14.3 Å away through the Ru and 11.1 Å on the other side. The perfect crystal's cell has 96 sites, and meshes that are about as dense. A learned potential proposed the defect's forms and the hops between them, some of several atoms at once, from 4.5 Å into the Ru, where heights are negative, to 1.0 Å beyond the interface. The guest wasn't tried on the sites of the SiO2 or inside that, where it may lie lower. An optimiser of ours then relaxed on r²SCAN's forces the forms that might be lowest, and the forms and saddles of the lowest routes, aiming at 0.03 eV/Å, on 6 k-points and with a Gaussian smearing of 0.25 eV. Those runs had no spin. For some lesser hop it found only a path that stays under the route's top, and no saddle. Hops in which atoms pass from site to site in a ring round the cell were left out. Each relaxed hop was traced from end to end, in steps that move no atom by more than about 1 Å, so a short one may have no points but its ends and its top. No frequencies were calculated. Each energy is a single point on 31 k-points, with a search for lower electronic states, extrapolated from a smearing of 0.15 eV. There the program solves a few k-points and interpolates to the rest, and the search's trials take a coarser mesh. The other methods are such single points on r²SCAN's deciding structures, on 31 k-points, scaled to their own volume of Ru: PBEsol (510 eV, lengths × 0.9954) and RPBE (510 eV, lengths × 1.0116). Lengths, charges and moments are r²SCAN's. A route is a chain of hops that carries O on without end, at least partly along the named direction, and its migration barrier is its highest point over that defect's lowest form. Each activation energy counts from the lowest state in its own cell, so where the interface binds the mover it can have a higher one than the crystal and still carry more. An activation energy adds the cost of forming that defect from the lowest state of O in the same cell, with the host's atoms taken from or given to the perfect crystal. O was made to travel only as an interstitial.", "known_errors": "In random cases without a gap, a second search, twice as hard and on another potential, changed the easiest direction's value by 0.03 eV on average (2% of the mean value), and by over 0.1 eV in 4 of 32, and the other direction's by 0.02 eV on average (1% of the mean value), and by over 0.1 eV in 3 of 32. In tests, mostly of metals' grain boundaries, a new search in a cell of about twice the area changed the easiest direction's value by 0.15 eV on average (8% of the mean value), and by over 0.1 eV in 7 of 12, and the other direction's by 0.13 eV on average (6% of the mean value), and by over 0.1 eV in 3 of 11. One ordered boundary or interface at 0 K isn't a real one, which is more disordered and has many routes.", "lab_check": "This sort missed its lab check, of activation energies along wires' interfaces. Differences between liners or caps were off by 0.39 eV, or 128% of their measured size. Real liners and caps are often amorphous, and ours are crystals.", "clean_interface": {"method": "r²SCAN", "surface_cells_of_wire_and_partner": [13, 4], "angle_between_their_shortest_lattice_vectors_deg": 13.9, "wire_strain_percent": 0, "partner_principal_strains_percent": [-0.9, -0.9], "wire_thickness_A": 14.3, "partner_thickness_A": 11.2, "wire_atoms_in_a_full_layer": 13, "wire_atoms_added_at_the_interface": 0, "wires_outer_layers": [{"atoms": 13, "spacing_from_the_partners_first_layer_A": 1.63}], "pairs_across_the_interface": {"Ru-O": {"shortest_A": 1.97, "within_2.54_A": {"pairs_per_nm2": 19.4, "mean_A": 2.16}}, "Ru-Si": {"shortest_A": 2.73, "within_3.08_A": {"pairs_per_nm2": 4.9, "mean_A": 2.97}}}, "work_of_parting_one_layer_within_the_wire_J_m2": 5.56, "found_by": "learned potentials' searches over translations and the number of the wire's atoms, with the lowest forms relaxed in r²SCAN. The orientation and termination were chosen, and the interface was kept sharp."}, "doubts": ["Some of these results are doubtful; see the notes after them."], "in_the_perfect_crystal": [{"defect": "O on a site", "searched": {"PET-MAD": {"starts": 5, "forms": 1}, "r²SCAN": {"forms": 1}}, "forms": [{"form": "A", "O": {"neighbours_A": {"Ru": [1.97, 1.97, 1.97]}, "next_atom_beyond_those_A": 2.92, "Voronoi_volume_A3": 13.0, "from_the_nearest_Ru_site_A": 1.0, "Bader_charge_e": -0.89}, "over_the_lowest_form_eV": {"r²SCAN": 0.0}}], "lowest_form_over_the_lowest_state_of_O_here_eV": {"r²SCAN": 0.29, "PBEsol": 0.32, "RPBE": 0.17}}, {"defect": "O as an interstitial", "searched": {"PET-MAD": {"starts": 23, "forms": 2, "paths": 17}, "r²SCAN": {"forms": 2, "paths": 1, "further_tops_looked_at": 1}}, "forms": [{"form": "A", "O": {"neighbours_A": {"Ru": [1.87, 1.9, 1.91, 1.91]}, "next_atom_beyond_those_A": 2.8, "Voronoi_volume_A3": 9.8, "Bader_charge_e": -0.98}, "over_the_lowest_form_eV": {"r²SCAN": 0.0}}, {"form": "B", "O": {"neighbours_A": {"Ru": [1.97, 1.97, 1.97, 2.15, 2.15, 2.15]}, "next_atom_beyond_those_A": 3.27, "Voronoi_volume_A3": 8.8, "Bader_charge_e": -1.05}, "over_the_lowest_form_eV": {"r²SCAN": 0.46}}], "lowest_form_over_the_lowest_state_of_O_here_eV": {"r²SCAN": 0.0, "PBEsol": 0.0, "RPBE": 0.0}, "main_hops": [{"hop": 1, "between_forms": ["B", "B"], "atoms_that_move_A": [["O", 2.13]], "O_at_the_top": {"neighbours_A": {"Ru": [1.84, 1.84, 1.84]}, "next_atom_beyond_those_A": 2.68, "Voronoi_volume_A3": 9.6, "Bader_charge_e": -0.95}, "top_over_its_two_ends_eV": {"r²SCAN": [0.67, 0.67]}, "top_over_the_lowest_form_eV": {"r²SCAN": 1.13}}], "lowest_route_in_any_direction": {"hops_in_a_repeat": 2, "repeat_A": 4.26, "highest_hop": 1, "migration_barrier_eV": {"r²SCAN": 1.13, "PBEsol": 1.04, "RPBE": 0.99}}}], "at_the_interface": [{"defect": "O on a site", "searched": {"PET-MAD": {"starts": 42, "forms": 27}, "r²SCAN": {"forms": 3}}, "forms": [{"form": "A", "O": {"height_A": -1.69, "neighbours_A": {"Ru": [1.95, 1.96, 1.97]}, "next_atom_beyond_those_A": 2.63, "Voronoi_volume_A3": 11.6, "from_the_nearest_Ru_site_A": 0.94, "Bader_charge_e": -0.87}, "over_the_lowest_form_eV": {"r²SCAN": 0.0}}], "lowest_form_over_the_lowest_state_of_O_here_eV": {"r²SCAN": 1.21, "PBEsol": 1.29, "RPBE": 1.17}}, {"defect": "O as an interstitial", "searched": {"PET-MAD": {"starts": 224, "forms": 105, "paths": 229}, "r²SCAN": {"forms": 11, "paths": 8, "further_tops_looked_at": 5}}, "forms": [{"form": "A", "O": {"height_A": 0.26, "neighbours_A": {"Ru": [1.95, 1.96, 1.99]}, "next_atom_beyond_those_A": 2.53, "Voronoi_volume_A3": 13.5, "Bader_charge_e": -0.86}, "atoms_between_sites": ["O", "O", "O"], "host_atoms_well_off_their_sites": 2, "over_the_lowest_form_eV": {"r²SCAN": 0.0}}, {"form": "B", "O": {"height_A": 0.16, "neighbours_A": {"Ru": [1.94, 1.96, 1.97]}, "next_atom_beyond_those_A": 2.55, "Voronoi_volume_A3": 11.7, "Bader_charge_e": -0.87}, "atoms_between_sites": ["O", "O"], "over_the_lowest_form_eV": {"r²SCAN": 0.1}}, {"form": "C", "O": {"height_A": 0.19, "neighbours_A": {"Ru": [1.95, 1.96, 1.97]}, "next_atom_beyond_those_A": 2.57, "Voronoi_volume_A3": 12.2, "Bader_charge_e": -0.88}, "atoms_between_sites": ["O", "O", "O", "O", "Si"], "host_atoms_well_off_their_sites": 2, "over_the_lowest_form_eV": {"r²SCAN": 0.17}}, {"form": "D", "O": {"height_A": 0.23, "neighbours_A": {"Ru": [1.92, 1.95, 2.02]}, "next_atom_beyond_those_A": 2.4, "Voronoi_volume_A3": 12.3, "Bader_charge_e": -0.84}, "atoms_between_sites": ["O", "O"], "host_atoms_well_off_their_sites": 1, "over_the_lowest_form_eV": {"r²SCAN": 0.98}}, {"form": "E", "O": {"height_A": 0.22, "neighbours_A": {"Ru": [1.94, 1.95, 1.99]}, "next_atom_beyond_those_A": 2.49, "Voronoi_volume_A3": 12.4, "Bader_charge_e": -0.89}, "atoms_between_sites": ["O", "O", "O", "O"], "host_atoms_well_off_their_sites": 2, "over_the_lowest_form_eV": {"r²SCAN": 1.05}}, {"form": "F", "O": {"height_A": 0.08, "neighbours_A": {"Ru": [1.93, 1.95, 1.97]}, "next_atom_beyond_those_A": 2.47, "Voronoi_volume_A3": 11.6, "Bader_charge_e": -0.9}, "atoms_between_sites": ["O", "O"], "host_atoms_well_off_their_sites": 1, "over_the_lowest_form_eV": {"r²SCAN": 1.37}}, {"form": "G", "O": {"height_A": 0.95, "neighbours_A": {"Ru": [1.71]}, "next_atom_beyond_those_A": 2.66, "Voronoi_volume_A3": 15.7, "Bader_charge_e": -0.67}, "atoms_between_sites": ["O", "O", "O", "O", "O"], "host_atoms_well_off_their_sites": 3, "over_the_lowest_form_eV": {"r²SCAN": 2.28}}], "lowest_form_over_the_lowest_state_of_O_here_eV": {"r²SCAN": 0.0, "PBEsol": 0.0, "RPBE": 0.0}, "main_hops": [{"hop": 1, "between_forms": ["C", "D"], "atoms_that_move_A": [["O", 2.91], ["O", 1.55], ["O", 1.31], ["Si", 1.02]], "O_at_the_top": {"height_A": 0.45, "neighbours_A": {"Ru": [1.89, 1.89]}, "next_atom_beyond_those_A": 2.42, "Voronoi_volume_A3": 15.1, "Bader_charge_e": -0.81}, "top_over_its_two_ends_eV": {"r²SCAN": [1.86, 1.05]}, "top_over_the_lowest_form_eV": {"r²SCAN": 2.03}}, {"hop": 2, "between_forms": ["E", "F"], "atoms_that_move_A": [["O", 2.78]], "O_at_the_top": {"height_A": 0.5, "neighbours_A": {"Ru": [1.86, 1.92]}, "next_atom_beyond_those_A": 2.43, "Voronoi_volume_A3": 14.6, "Bader_charge_e": -0.82}, "top_over_its_two_ends_eV": {"r²SCAN": [1.06, 0.74]}, "top_over_the_lowest_form_eV": {"r²SCAN": 2.11}}, {"hop": 3, "between_forms": ["E", "G"], "atoms_that_move_A": [["O", 1.77], ["O", 1.64]], "O_at_the_top": {"height_A": 0.95, "neighbours_A": {"Ru": [1.71]}, "next_atom_beyond_those_A": 2.66, "Voronoi_volume_A3": 15.7, "Bader_charge_e": -0.67}, "top": "Its higher end, as no barrier was found between the two.", "top_over_its_two_ends_eV": {"r²SCAN": [1.22, 0.0]}, "top_over_the_lowest_form_eV": {"r²SCAN": 2.28}}, {"hop": 4, "between_forms": ["G", "B"], "atoms_that_move_A": [["O", 1.89], ["O", 1.63], ["O", 1.19], ["Si", 1.02], ["O", 0.94], ["O", 0.89], ["O", 0.89], ["O", 0.88], ["O", 0.81]], "O_at_the_top": {"height_A": 0.81, "neighbours_A": {"Ru": [1.73]}, "next_atom_beyond_those_A": 2.53, "Voronoi_volume_A3": 15.1, "Bader_charge_e": -0.74}, "top_over_its_two_ends_eV": {"r²SCAN": [0.08, 2.25]}, "top_over_the_lowest_form_eV": {"r²SCAN": 2.35}}], "lowest_route_along_[2-1-10]": {"highest_hop": 4, "migration_barrier_eV": {"r²SCAN": 2.35, "PBEsol": 2.2, "RPBE": 2.17}}, "lowest_route_along_[01-10]": {"highest_hop": 4, "migration_barrier_eV": {"r²SCAN": 2.35, "PBEsol": 2.2, "RPBE": 2.17}}}], "result": {"in the perfect crystal": {"carried_in_r²SCAN_by": "O as an interstitial", "activation_energy_eV": {"r²SCAN": 1.13, "PBEsol": 1.04, "RPBE": 0.99}}, "along [2-1-10]": {"carried_in_r²SCAN_by": "O as an interstitial", "activation_energy_eV": {"r²SCAN": 2.35, "PBEsol": 2.2, "RPBE": 2.17}}, "along [01-10]": {"carried_in_r²SCAN_by": "O as an interstitial", "activation_energy_eV": {"r²SCAN": 2.35, "PBEsol": 2.2, "RPBE": 2.17}}, "segregation_energy_eV_negative_if_bound": {"r²SCAN": -3.42, "PBEsol": -3.62, "RPBE": -3.3}, "easiest_top_over_the_lowest_state_in_the_perfect_crystal_eV": {"r²SCAN": -1.06, "PBEsol": -1.42, "RPBE": -1.13}, "easiest_direction_less_the_perfect_crystal_eV": {"r²SCAN": 1.22, "PBEsol": 1.17, "RPBE": 1.18}, "agreement": "The methods agree on the sign. In r²SCAN, PBEsol and RPBE the activation energy is higher along the interface. They span 0.05 eV, or 4% of the largest.", "with_the_segregation_energy_counted": {"about": "That difference plus the segregation energy is the change in the activation energy of the flux of O, while it's dilute and in equilibrium with the perfect crystal. A strongly bound one soon fills its sites, and then gains less.", "easiest_direction_less_the_perfect_crystal_eV": {"r²SCAN": -2.2, "PBEsol": -2.45, "RPBE": -2.12}, "agreement": "The methods agree on the sign. In r²SCAN, PBEsol and RPBE that flux has a lower activation energy along the interface. They span 0.33 eV, or 13% of the largest."}, "log10_rates": {"about": "The common logarithm of (kT/h) exp(−E/kT), per second, with that activation energy as E. The prefactor is assumed, and entropies and correlation are left out, so it may be off by a few powers of ten.", "at_100_C": {"easiest direction": {"r²SCAN": -18.8, "PBEsol": -16.8, "RPBE": -16.4, "spread": 2.4}, "perfect crystal": {"r²SCAN": -2.4, "PBEsol": -1.2, "RPBE": -0.5, "spread": 1.9}}, "at_400_C": {"easiest direction": {"r²SCAN": -4.4, "PBEsol": -3.3, "RPBE": -3.1, "spread": 1.3}, "perfect crystal": {"r²SCAN": 4.7, "PBEsol": 5.4, "RPBE": 5.7, "spread": 1.0}}}}, "structures": {"of": "O as an interstitial, at the interface, relaxed in r²SCAN", "cell_A": [[9.4652, 2.342, 0.0], [-6.7608, 7.0261, 0.0], [0.3336, -0.0335, 25.4261]], "interface_at_z_A": 12.71, "symbols": "Ru Ru Ru Ru Ru Ru Ru Ru Ru Ru Ru Ru Ru Si Si Si Si O O O O O O O O Ru Ru Ru Ru Ru Ru Ru Ru Ru Ru Ru Ru Ru Ru Ru Ru Ru Ru Ru Ru Ru Ru Ru Ru Ru Ru Ru Ru Ru Ru Ru Ru Ru Ru Ru Ru Ru Ru Ru Ru Ru Ru Ru Ru Ru Ru Ru Ru Ru Ru Ru Ru Ru Ru Ru Ru Ru Ru Ru Ru Ru Ru Ru Ru Ru Ru Ru Ru Ru Ru Ru Ru Ru Ru Ru Ru Ru Ru O O O O O O O O Si Si Si Si O O O O O O O O Si Si Si Si O O O O O O O O Si Si Si Si O O O O O O O O Si Si Si Si O O O O O O O O O", "lowest_form_A": [[-5.98, 7.07, 24.67], [-0.62, 2.4, 24.72], [-1.95, 4.68, 24.68], [-3.4, 7.06, 24.59], [2.08, 2.41, 24.73], [0.69, 4.68, 24.7], [-0.6, 7.06, 24.65], [4.86, 2.37, 24.68], [3.46, 4.68, 24.66], [2.1, 7.04, 24.68], [7.45, 2.32, 24.74], [6.18, 4.69, 24.66], [4.69, 7.06, 24.67], [6.59, 3.06, 21.91], [3.56, 6.03, 21.89], [2.09, 1.33, 21.9], [-1.09, 5.08, 21.99], [6.25, 1.89, 23.03], [3.45, 4.64, 22.68], [-4.71, 7.05, 22.89], [-0.81, 3.86, 23.06], [-1.66, 6.23, 23.01], [1.81, 2.61, 22.83], [3.22, 7.2, 22.99], [6.55, 4.45, 22.73], [8.52, 3.19, 1.3], [-2.32, 3.19, 1.3], [-3.66, 5.55, 1.26], [1.77, 0.84, 1.29], [0.41, 3.19, 1.32], [-0.96, 5.55, 1.28], [-2.3, 7.87, 1.28], [3.12, 3.19, 1.3], [1.76, 5.53, 1.28], [0.4, 7.87, 1.33], [5.81, 3.21, 1.31], [4.47, 5.53, 1.28], [3.09, 7.88, 1.31], [-6.35, 7.12, 3.44], [-0.95, 2.43, 3.44], [-2.31, 4.77, 3.42], [-3.64, 7.11, 3.42], [1.77, 2.42, 3.43], [0.42, 4.78, 3.42], [-0.95, 7.11, 3.43], [4.46, 2.42, 3.43], [3.12, 4.77, 3.43], [1.76, 7.1, 3.43], [7.18, 2.44, 3.45], [5.81, 4.78, 3.44], [4.47, 7.11, 3.42], [8.54, 3.22, 5.57], [-2.29, 3.23, 5.57], [-3.64, 5.57, 5.57], [1.78, 0.88, 5.57], [0.42, 3.22, 5.56], [-0.94, 5.56, 5.56], [-2.29, 7.9, 5.57], [3.12, 3.23, 5.57], [1.77, 5.56, 5.57], [0.42, 7.9, 5.57], [5.83, 3.22, 5.58], [4.47, 5.57, 5.57], [3.12, 7.91, 5.57], [0.44, 0.12, 7.71], [-0.92, 2.46, 7.68], [-2.27, 4.8, 7.72], [-3.62, 7.14, 7.71], [1.78, 2.45, 7.7], [0.41, 4.8, 7.7], [-0.93, 7.14, 7.7], [4.49, 2.46, 7.7], [3.13, 4.81, 7.69], [1.77, 7.15, 7.7], [7.18, 2.46, 7.69], [5.83, 4.8, 7.7], [4.48, 7.14, 7.71], [8.54, 3.26, 9.82], [-2.28, 3.24, 9.84], [-3.63, 5.59, 9.85], [1.82, 0.9, 9.84], [0.44, 3.23, 9.82], [-0.94, 5.61, 9.88], [-2.25, 7.94, 9.87], [3.14, 3.26, 9.83], [1.78, 5.59, 9.82], [0.4, 7.92, 9.84], [5.85, 3.23, 9.82], [4.48, 5.58, 9.86], [3.14, 7.92, 9.81], [-6.37, 7.13, 11.81], [-0.86, 2.48, 11.86], [-2.33, 4.74, 11.89], [-3.53, 7.13, 11.9], [1.86, 2.45, 11.88], [0.48, 4.76, 11.82], [-0.92, 7.06, 12.14], [4.43, 2.5, 11.9], [3.02, 4.84, 11.9], [1.72, 7.16, 11.84], [7.32, 2.46, 11.9], [5.84, 4.93, 11.93], [4.45, 7.21, 11.89], [-2.27, 7.23, 13.72], [1.59, 4.65, 13.6], [8.8, 2.22, 13.52], [-3.05, 3.68, 13.61], [0.5, 7.0, 13.65], [3.29, 2.48, 13.66], [-4.96, 5.41, 13.84], [-0.83, 2.46, 13.79], [0.94, 5.74, 14.62], [4.14, 1.52, 14.67], [-3.98, 4.46, 14.71], [-0.54, 1.11, 14.6], [5.42, 2.33, 15.26], [2.04, 6.31, 15.65], [0.92, 1.28, 15.24], [-2.93, 5.2, 15.7], [-0.29, 5.08, 15.43], [3.35, 1.09, 16.0], [4.63, 5.77, 15.62], [7.93, 3.02, 15.77], [6.54, 2.52, 16.39], [3.29, 5.77, 16.52], [1.84, 1.06, 16.53], [-1.53, 4.88, 16.45], [-0.03, 8.11, 17.1], [2.97, 4.26, 16.98], [-5.24, 6.65, 17.15], [-1.57, 3.37, 17.04], [-1.38, 5.91, 17.68], [1.58, 2.19, 17.66], [3.42, 6.67, 17.86], [6.23, 3.65, 17.52], [-0.74, 7.26, 18.27], [2.27, 3.53, 18.24], [-5.6, 5.77, 18.44], [-2.27, 2.44, 18.18], [4.85, 1.08, 18.96], [1.19, 4.5, 18.97], [2.64, 8.79, 19.25], [6.19, 5.65, 19.08], [0.4, 6.94, 19.36], [3.37, 3.2, 19.36], [-4.3, 5.67, 19.4], [-1.11, 1.82, 19.11], [1.17, 5.71, 20.05], [4.34, 2.14, 20.06], [-3.53, 4.47, 20.15], [-0.4, 0.75, 20.09], [5.56, 2.98, 20.68], [2.63, 6.12, 20.56], [0.98, 1.32, 20.72], [-2.09, 4.92, 20.76], [0.37, 5.36, 21.4], [3.56, 1.35, 21.22], [5.06, 6.32, 21.39], [8.07, 2.75, 21.32], [5.9, 3.29, 12.97]], "top_of_the_easiest_route_A": [[-5.98, 7.07, 24.67], [-0.62, 2.4, 24.72], [-1.95, 4.68, 24.68], [-3.4, 7.06, 24.59], [2.08, 2.41, 24.73], [0.69, 4.68, 24.7], [-0.6, 7.06, 24.65], [4.86, 2.37, 24.68], [3.46, 4.68, 24.66], [2.1, 7.04, 24.68], [7.45, 2.32, 24.74], [6.18, 4.69, 24.66], [4.69, 7.06, 24.67], [6.59, 3.06, 21.91], [3.56, 6.03, 21.89], [2.09, 1.33, 21.9], [-1.09, 5.08, 21.99], [6.25, 1.89, 23.03], [3.45, 4.64, 22.68], [-4.71, 7.05, 22.89], [-0.81, 3.86, 23.06], [-1.66, 6.23, 23.01], [1.81, 2.61, 22.83], [3.22, 7.2, 22.99], [6.55, 4.45, 22.73], [8.52, 3.17, 1.3], [-2.33, 3.17, 1.3], [-3.67, 5.53, 1.26], [1.76, 0.83, 1.29], [0.39, 3.17, 1.32], [-0.97, 5.53, 1.29], [-2.31, 7.85, 1.28], [3.11, 3.17, 1.31], [1.75, 5.51, 1.28], [0.39, 7.86, 1.33], [5.8, 3.2, 1.31], [4.46, 5.52, 1.28], [3.08, 7.86, 1.31], [-6.38, 7.08, 3.44], [-0.97, 2.39, 3.44], [-2.33, 4.74, 3.42], [-3.66, 7.08, 3.44], [1.75, 2.39, 3.43], [0.39, 4.74, 3.43], [-0.97, 7.07, 3.43], [4.44, 2.39, 3.43], [3.09, 4.73, 3.44], [1.74, 7.07, 3.44], [7.15, 2.4, 3.45], [5.78, 4.74, 3.44], [4.45, 7.07, 3.42], [8.49, 3.16, 5.58], [-2.33, 3.16, 5.57], [-3.68, 5.5, 5.57], [1.74, 0.82, 5.58], [0.38, 3.16, 5.57], [-0.98, 5.51, 5.57], [-2.32, 7.84, 5.58], [3.09, 3.16, 5.58], [1.73, 5.5, 5.57], [0.38, 7.85, 5.57], [5.78, 3.16, 5.58], [4.44, 5.5, 5.57], [3.09, 7.84, 5.58], [0.37, 0.03, 7.71], [-0.99, 2.37, 7.7], [-2.32, 4.71, 7.69], [-3.68, 7.05, 7.72], [1.72, 2.37, 7.69], [0.37, 4.72, 7.7], [-0.98, 7.06, 7.72], [4.44, 2.37, 7.73], [3.09, 4.72, 7.72], [1.72, 7.07, 7.71], [7.13, 2.38, 7.72], [5.78, 4.71, 7.73], [4.43, 7.05, 7.7], [8.46, 3.16, 9.85], [-2.35, 3.13, 9.85], [-3.68, 5.47, 9.81], [1.73, 0.8, 9.82], [0.35, 3.14, 9.82], [-0.99, 5.5, 9.86], [-2.33, 7.8, 9.88], [3.07, 3.16, 9.83], [1.74, 5.49, 9.82], [0.36, 7.84, 9.88], [5.78, 3.14, 9.88], [4.43, 5.48, 9.89], [3.09, 7.82, 9.81], [-6.44, 7.02, 11.82], [-0.96, 2.37, 11.9], [-2.37, 4.65, 11.88], [-3.76, 7.02, 11.93], [1.69, 2.38, 11.84], [0.4, 4.68, 11.82], [-0.89, 6.99, 11.99], [4.39, 2.44, 11.88], [3.0, 4.67, 11.92], [1.7, 7.02, 11.85], [7.21, 2.37, 12.02], [5.74, 4.74, 12.07], [4.41, 7.13, 11.9], [-1.1, 8.65, 13.46], [1.6, 4.26, 13.58], [8.92, 2.15, 13.64], [-2.95, 3.58, 13.58], [0.67, 6.67, 13.6], [4.37, 3.75, 13.58], [-5.0, 5.13, 13.87], [-0.73, 2.36, 13.86], [1.14, 5.47, 14.61], [4.9, 2.57, 14.6], [-3.82, 4.42, 14.69], [-0.22, 1.06, 14.66], [6.1, 3.19, 15.44], [2.32, 5.98, 15.56], [1.34, 1.31, 15.03], [-2.72, 5.32, 15.49], [-0.1, 5.0, 15.51], [3.82, 1.95, 15.65], [4.96, 5.8, 15.8], [8.57, 3.01, 16.09], [7.08, 2.72, 16.62], [3.57, 6.08, 16.57], [2.34, 1.62, 16.26], [-1.42, 4.98, 16.41], [0.04, 8.21, 17.0], [3.44, 4.95, 17.69], [-4.48, 7.43, 17.34], [-1.54, 3.52, 17.08], [-1.33, 6.07, 17.6], [1.86, 2.94, 17.08], [3.62, 7.53, 17.28], [6.76, 3.62, 17.91], [-0.67, 7.4, 18.21], [2.41, 3.87, 18.27], [-5.35, 6.38, 18.23], [-2.13, 2.72, 18.36], [4.92, 1.22, 18.92], [1.16, 4.63, 18.97], [2.74, 9.34, 18.87], [6.12, 5.89, 19.0], [0.45, 7.09, 19.33], [3.18, 3.07, 19.41], [-4.37, 5.88, 19.44], [-0.98, 2.39, 19.44], [1.15, 5.83, 20.05], [4.31, 2.15, 20.08], [-3.59, 4.65, 20.14], [-0.4, 1.0, 20.06], [5.46, 3.04, 20.76], [2.63, 6.18, 20.56], [0.98, 1.35, 20.77], [-2.13, 5.0, 20.77], [0.34, 5.44, 21.38], [3.56, 1.28, 21.22], [5.04, 6.38, 21.36], [8.01, 2.76, 21.15], [-3.39, 7.6, 13.52]]}, "notes_on_the_results": {"doubts": ["For O as an interstitial, at the interface: its lowest form also has O of the clean cell over 0.7 Å from any site, as when the guest pushes an atom aside or takes its place, or the other material flexes. The relaxed hops of its routes don't pass that form, so its barriers assume equilibrium between the forms, and leaving it may take more.", "For O as an interstitial, at the interface: its highest hop along [2-1-10] moves 9 atoms at once, by 10.1 Å in all, in a cell only 9.8 Å wide, so its barrier may depend on that width.", "For O as an interstitial, at the interface: its highest hop along [01-10] moves 9 atoms at once, by 10.1 Å in all, in a cell only 9.8 Å wide, so its barrier may depend on that width."]}, "run_times": ["search for forms and paths on the learned potential PET-MAD, 16 runs (96 to 160 atoms): 2 to 719 s each on 8 vCPUs (AMD EPYC, Intel Xeon).", "search for forms and paths on the learned potential PET-MAD (160 atoms): 5,730 s on 16 vCPUs (Intel Xeon).", "r²SCAN relaxations of forms, paths and saddles in the DFT code, 28 runs (159 to 160 atoms): 335 to 10,169 s each on 16 vCPUs (AMD EPYC, Intel Xeon).", "r²SCAN single point, with a search for lower electronic states, in the DFT code, 13 runs (97 to 160 atoms): 39 to 66 s each on one H100.", "PBEsol stresses of the perfect crystal, for its lattice, in the DFT code (2 atoms): 13 s on 16 vCPUs (AMD EPYC).", "PBEsol single point, with a search for lower electronic states, in the DFT code, 3 runs (159 to 160 atoms): 26 to 29 s each on one H100.", "RPBE stresses of the perfect crystal, for its lattice, in the DFT code (2 atoms): 13 s on 16 vCPUs (AMD EPYC).", "RPBE single point, with a search for lower electronic states, in the DFT code, 3 runs (159 to 160 atoms): 25 to 36 s each on one H100.", "PBEsol single point, with a search for lower electronic states, in the DFT code (159 atoms): 32 s on one H200.", "RPBE single point, with a search for lower electronic states, in the DFT code (159 atoms): 28 s on one H200.", "r²SCAN relaxations of forms, paths and saddles in the DFT code, 4 runs (96 to 97 atoms): 68 to 627 s each on 8 vCPUs (AMD EPYC).", "r²SCAN single point, with a search for lower electronic states, in the DFT code, 2 runs (96 atoms): 357 s each on 16 vCPUs (AMD EPYC).", "PBEsol single point, with a search for lower electronic states, in the DFT code, 4 runs (96 to 97 atoms): 311 to 386 s each on 8 vCPUs (AMD EPYC).", "RPBE single point, with a search for lower electronic states, in the DFT code, 4 runs (96 to 97 atoms): 366 to 413 s each on 8 vCPUs (AMD EPYC).", "r²SCAN single point, with a search for lower electronic states, in the DFT code, 2 runs (97 atoms): 35 to 36 s each on one H200."]}